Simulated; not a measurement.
{"series": "Wet etching by H₃O⁺ (hydrolysis), with 3 further water molecules: SiR with three bridges to the cage Si₄(NH)₆", "what_changes": "the group R on the centre", "about": "These values are gathered from the members' own records, and the series may have further members that aren't given here. A pair of members is compared in the methods that have both. The methods disagree on it if two put it in opposite orders, each by more than any stated margin, and it's otherwise too close to tell if one is within that margin. Signs are counted likewise. A percentage is null where the mean size is within the margin. Agreement between methods doesn't show that they're right.", "quantities": [{"quantity": "the free-energy barrier at 25 °C, in kJ/mol, as the largest rise from the separate reactants, their complex or an intermediate", "methods_and_checks": ["Each cluster is a free molecule, whose name gives the bond that breaks after a dash, or as atoms 1 and 2 of its SMILES, and one step's rate isn't a film's etch rate. The functionals' values are def2-TZVPD single points by PySCF 2.15.1, in SMD water unless another continuum is named, on B3LYP-D4's structures, which a learned potential proposed, and with B3LYP-D4's vibrations. Any CCSD(T) is Psi4 1.11's DLPNO, with MP2's correction to the basis limit and ωB97M-V's solvation. The separate reactants are the cluster alone, and the etchant with its waters, each at 1 mol/L but for water, which is pure. Every method's barrier is along the path whose top is the lowest found by ωB97M-V, though it may start from a minimum beside that path, and every method's highest free energy is on that same path, which needn't be the lowest by the other methods. These calculations missed their check against measurements. ωB97M-V's barriers are 13 kJ/mol (17%) off on average for molecules in water, and order 49 of 53 clearly different pairs rightly, but its differences are about as far off as the measured ones are large. Against films' etch rates it's 27 kJ/mol (30%) off for Si, Ge and their compounds, and 44 (54%) too low for metals' oxides. It orders only 24 of 35 clear pairs of films rightly, and wrongly makes nitride faster than silica in dilute HF, and Ge slower than Si in H₂O₂.", "Water's own path also runs in such a bath, so a barrier above water's doesn't mean that this etchant slows the step."], "members": [{"member": "Si(NH₂)–NH at a corner of the cage Si₄(NH)₆, whose other corners bear H", "note": "Associative.", "ωB97M-V": 12.3, "PBE0-D3(BJ)": 23.8, "r²SCAN-D4": 16.6, "LC-ωPBE-D3(BJ)": 19.3, "ωB97M-V in C-PCM": 12.6}, {"member": "Si(OH)–NH at a corner of the cage Si₄(NH)₆, whose other corners bear H", "note": "Associative.", "ωB97M-V": 19.0, "PBE0-D3(BJ)": 24.7, "r²SCAN-D4": 22.0, "LC-ωPBE-D3(BJ)": 17.2, "ωB97M-V in C-PCM": 24.8}, {"member": "SiF–NH at a corner of the cage Si₄(NH)₆, whose other corners bear H", "note": "Associative.", "ωB97M-V": 13.0, "PBE0-D3(BJ)": 20.4, "r²SCAN-D4": 13.2, "LC-ωPBE-D3(BJ)": 18.1, "ωB97M-V in C-PCM": 10.8}, {"member": "SiH–NH at a corner of the cage Si₄(NH)₆, whose other corners bear H", "note": "Associative. Its record lists a doubt.", "ωB97M-V": 5.5, "PBE0-D3(BJ)": 12.8, "r²SCAN-D4": 11.1, "LC-ωPBE-D3(BJ)": 6.7}]}, {"quantity": "the path's highest free energy above the separate reactants at 25 °C, in kJ/mol", "methods_and_checks": ["Each cluster is a free molecule, whose name gives the bond that breaks after a dash, or as atoms 1 and 2 of its SMILES, and one step's rate isn't a film's etch rate. The functionals' values are def2-TZVPD single points by PySCF 2.15.1, in SMD water unless another continuum is named, on B3LYP-D4's structures, which a learned potential proposed, and with B3LYP-D4's vibrations. Any CCSD(T) is Psi4 1.11's DLPNO, with MP2's correction to the basis limit and ωB97M-V's solvation. The separate reactants are the cluster alone, and the etchant with its waters, each at 1 mol/L but for water, which is pure. Every method's barrier is along the path whose top is the lowest found by ωB97M-V, though it may start from a minimum beside that path, and every method's highest free energy is on that same path, which needn't be the lowest by the other methods. These calculations missed their check against measurements. ωB97M-V's barriers are 13 kJ/mol (17%) off on average for molecules in water, and order 49 of 53 clearly different pairs rightly, but its differences are about as far off as the measured ones are large. Against films' etch rates it's 27 kJ/mol (30%) off for Si, Ge and their compounds, and 44 (54%) too low for metals' oxides. It orders only 24 of 35 clear pairs of films rightly, and wrongly makes nitride faster than silica in dilute HF, and Ge slower than Si in H₂O₂.", "Water's own path also runs in such a bath, so a barrier above water's doesn't mean that this etchant slows the step."], "members": [{"member": "Si(NH₂)–NH at a corner of the cage Si₄(NH)₆, whose other corners bear H", "ωB97M-V": -4.7, "PBE0-D3(BJ)": -4.4, "r²SCAN-D4": -3.8, "LC-ωPBE-D3(BJ)": -7.2, "ωB97M-V in C-PCM": -7.3}, {"member": "Si(OH)–NH at a corner of the cage Si₄(NH)₆, whose other corners bear H", "ωB97M-V": 2.3, "PBE0-D3(BJ)": -0.4, "r²SCAN-D4": 0.8, "LC-ωPBE-D3(BJ)": -1.5, "ωB97M-V in C-PCM": 2.0}, {"member": "SiF–NH at a corner of the cage Si₄(NH)₆, whose other corners bear H", "ωB97M-V": 13.0, "r²SCAN-D4": 12.5, "LC-ωPBE-D3(BJ)": 12.4, "ωB97M-V in C-PCM": 9.5}, {"member": "SiH–NH at a corner of the cage Si₄(NH)₆, whose other corners bear H", "ωB97M-V": -2.7, "PBE0-D3(BJ)": -5.5, "r²SCAN-D4": 0.3, "LC-ωPBE-D3(BJ)": -9.1}]}]}